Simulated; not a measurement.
{"formula": "RbAu2As", "space_group": "Cmcm", "property": "effective masses", "method": {"name": "r²SCAN+rVV10 without spin–orbit coupling or phonons, as the bare bands' conductivity masses, averaged over each edge's carriers at 300 K", "program": "The DFT code and BoltzTraP2 26.3.1", "known_error": "In our tests against HSE06 with spin–orbit coupling, r²SCAN's mean masses were 8% off for the electrons of 12 semiconductors and 13% off for the holes of nine, which were mostly too light."}, "notes": ["A carrier's mass is the harmonic mean over directions.", "The distance to the next band is the least at one k-point, among the states within 0.1 eV of the edge.", "Coordinates of k are in the reciprocal axes of the conventional cell."], "caution": "The crystal's structure or ground state is in some doubt; see the notes after the results.", "structure": {"cell": {"a": 4.733, "b": 14.019, "c": 7.113}, "sites": [["Rb", "4c", 0, 0.3696, 0.25], ["Au", "4a", 0, 0, 0], ["Au", "4c", 0, 0.6624, 0.25], ["As", "4c", 0, 0.1203, 0.25]], "relaxed_in": "r²SCAN+rVV10", "starting_structure": "a guess, made by putting other elements into another crystal's structure, and relaxing or resizing it with learned potentials"}, "values": {"electron_mass_mₑ": 0.21, "electron_masses_by_direction_mₑ": {"along a": 0.092, "along c": 0.38, "along b": 1.2}, "electron_density_of_states_mass_mₑ": 0.37, "effective_density_of_conduction_states_at_300_K_per_cm3": 5.7e+18, "conduction_bottom_at": "Γ", "distance_to_the_next_conduction_band_eV": 0.23, "hole_mass_mₑ": 0.7, "hole_masses_by_direction_mₑ": {"along a": 0.45, "along c": 0.56, "along b": 3.4}, "hole_density_of_states_mass_mₑ": 2.1, "effective_density_of_valence_states_at_300_K_per_cm3": 7.6e+19, "valence_top_at": "near k = (0.53, 0, 0.48)", "distance_to_the_next_valence_band_eV": 0.0}, "ground_state": {"method": "r²SCAN+rVV10", "program": "dft", "energy_above_hull_meV_per_atom": 36, "magnetic_order": "none"}, "notes_on_the_results": {"notes": ["The remaining notes are on the crystal's structure and ground state.", "At its size, the gap in r²SCAN+rVV10 is typically 20 to 40% too narrow, by our tests, and can be under half the real one."]}, "run_times": {"this_property": ["r²SCAN+rVV10 single point with band energies, 2 runs (8 atoms, 48 k-points): 15 s (bands at 1 k-point) and 19 s (bands at 50 k-points) on 4 vCPUs (Intel Xeon).", "r²SCAN+rVV10 single point with band energies, 5 runs (8 atoms, 48 k-points): from 9 s (bands at 245 k-points) to 17 s (bands at 320 k-points) on 16 vCPUs (Intel Xeon), summing to 68 s.", "BoltzTraP2, band interpolation and Boltzmann transport (8 atoms, 4 bands, 740 irreducible k-points): 16 s on 4 vCPUs (AMD EPYC).", "Together these used 21 vCPU-minutes."]}}